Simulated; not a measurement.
{"material": "R-3c LaAlO₃(10-14) on P-4m2 InGaSb₂(100) [zincblende (110)]", "family": "junctions of semiconductors and insulators", "design": {"substrate": "InGaSb2", "film": "LaAlO3", "fit": 1}, "method": "One abrupt interface between two stoichiometric slabs in vacuum, at 0 K, with the film strained to the substrate. Indices are on the axes of each space group's standard setting. Each crystal was relaxed beforehand in r²SCAN+rVV10 in VASP. The learned potential PET-MAD ranked its faces and endings, and with D3 chose the arrangement, and but for magnetic metals and some other magnets set the film's thinning and inner displacements and each slab's far face, which DFT holds as they are. r²SCAN+rVV10 in our DFT code (PAW, 480 eV, dipole correction) relaxed up to 6 Å on each side of the interface, and the same atoms of each slab alone, for up to three pairs of endings. The values are those of the pair with the highest work of separation less the cost of its two cuts, which is the potential's less what the bare slabs gain in DFT. Band edges are those of the unstrained bulk crystals in HSE06, plus any spin–orbit shift from r²SCAN in VASP, lined up by the atoms' potentials in each slab's middle, and followed to the interface along any field there.", "check_against_measurements": {"summary": "The valence offsets were compared with published measurements on 103 pairs, whatever face was measured, and the conduction offsets on 40, many of them derived from measured gaps. They were 0.91 and 0.93 eV off (root mean square). Half of the valence offsets were within 0.38 eV, but 19 missed by over 1 eV, and the worst by 3.9 eV. Sorted afterwards, those with a face that is said to be made neutral by a partly filled plane, or with a warning of a field, did no better than predicting no change, and those with a gap of over 6 eV were about 1.2 eV off. The work and the dipole are unchecked. About a fifth of the library was added after this comparison: most of its magnets, ordered alloys and semimetals, every crystal of over 24 atoms, and those with Pr, Nd or a noble gas.", "properties": {"valence offset": {"bar": "missed, with a mean error in a change of 0.92 eV, against a bar of 0.35 and 1.76 for predicting no change", "least_change_taken_as_resolved": "0.95 eV"}, "conduction offset": {"bar": "missed, with a mean error in a change of 0.70 eV, against a bar of 0.35 and 1.42 for predicting no change", "least_change_taken_as_resolved": "0.95 eV"}}}, "warnings": ["Under this face, InGaSb₂'s ordered cell has planes with unlike shares of In and Ga, where a random alloy's are alike. So its bare levels and the values belong to this ordering and ending, and needn't be the alloy's.", "InGaSb₂ is a small ordered cell, which stands for a crystal whose mixed atoms are usually disordered. Its gap and band edges may differ from a random one's by a few tenths of an eV.", "Nothing tests how far the two crystals would react in time, or whether this interface could be grown. Other faces, endings or oxygen contents can give very different values."], "caution": "Some of these results are doubtful; see the notes after them.", "substrate": {"formula": "InGaSb2", "space_group": "P-4m2", "lattice_lengths_A": [4.445, 4.445, 6.388], "face": "(100)", "cells_in_the_ending": 1, "outer_planes_before_relaxing": "GaSb, InSb at 2.2 Å", "on_the_relaxed_bare_face": "each element's outermost atom lies at a depth of 0.0 Å for Sb, 0.9 Å for Ga and 2.4 Å for In", "hse06_gap_eV": 0.11, "r2scan_rvv10_gap_without_spin_orbit_coupling_eV": 0.06, "spin_orbit_coupling_included": true, "bare_ionisation_energy_eV": 4.59, "bare_electron_affinity_eV": 4.47}, "film": {"formula": "LaAlO3", "space_group": "R-3c", "lattice_lengths_A": [5.35, 5.35, 13.066], "face": "(10-14)", "cells_in_the_ending": 1, "outer_planes_before_relaxing": "O₂, La₂Al₂O₂ at 1.3 Å, O₄ at 2.6 Å (the cut goes through a plane of O₄, and leaves it partly filled, with O₂)", "on_the_relaxed_bare_face": "each element's outermost atom lies at a depth of 0.0 Å for O, 0.9 Å for La and 1.1 Å for Al", "note": "The lattice lengths are the unstrained crystal's, and the bare levels the strained film's.", "hse06_gap_eV": 5.24, "r2scan_rvv10_gap_without_spin_orbit_coupling_eV": 4.34, "spin_orbit_coupling_included": true, "bare_ionisation_energy_eV": 7.4, "bare_electron_affinity_eV": 2.15}, "fit": "2 cells of LaAlO₃(10-14) on 3 of InGaSb₂(100), with [20-2-1] along [011], in 85.2 Å² and 200 atoms; the film is strained by +3.5% and +1.8% in the plane and −1.1% along its normal", "values": {"valence_offset_eV": -3.82, "conduction_offset_eV": 1.31, "work_of_separation_J_per_m2": 0.75, "shortest_distance_across_A": 1.93, "interface_dipole_eV": -1.01, "alignment": "straddling (type I), with the lower conduction edge in InGaSb₂ and the higher valence edge in InGaSb₂"}, "standard_errors": {"work_of_separation_J_per_m2": 0.01, "valence_offset_eV": 0.07, "conduction_offset_eV": 0.07, "interface_dipole_eV": 0.14, "shortest_distance_across_A": 0.12}, "definitions": {"valence_offset_eV": "The film's valence edge less the substrate's.", "conduction_offset_eV": "The film's conduction edge less the substrate's.", "work_of_separation_J_per_m2": "The energy to part the interface into two relaxed slabs, with the film still strained.", "shortest_distance_across_A": "The shortest distance between an atom of the substrate and one of the film.", "interface_dipole_eV": "How far joining raises the film's levels against the substrate's, from where a common vacuum level puts them.", "standard_errors": "Rough allowances for tied endings, a field in a slab, charge in r²SCAN's bands or a semimetal's gap on the k-mesh. They aren't statistical, and leave out the method's own error."}, "search": ["the learned potential PET-MAD, with D3's dispersion, relaxed 96 placings of 6 pairs of endings, and has a work of separation of 0.83 J/m² for this one", "InGaSb₂ ends, before relaxing and in one cell of its face, in GaSb, InSb at 2.2 Å", "LaAlO₃ ends, before relaxing and in one cell of its face, in O₂, La₂Al₂O₂ at 1.3 Å, O₄ at 2.6 Å (the cut goes through a plane of O₄, and leaves it partly filled, with O₂)", "InGaSb₂'s indices are on its ordered cell's axes, and its (100) is the (110) face of its parent zincblende"], "other_endings": ["in the same DFT with InGaSb₂ ending in InSb, GaSb at 2.2 Å, which ranks 0.01 J/m² behind: valence offset −3.69 eV, conduction offset +1.44 eV, dipole −0.73 eV and work of separation 0.74 J/m², with a bare ionisation energy of 4.44 eV for InGaSb₂ and O–In nearest across (its joined cell's furthest atom, of In, moved 0.77 Å)", "in the same DFT with LaAlO₃ ending in O₂, La₂Al₂O₂ at 1.4 Å, O₄ at 2.7 Å (the cut goes through a plane of O₄, and leaves it partly filled, with O₂), which ranks 0.11 J/m² behind: valence offset −3.91 eV, conduction offset +1.22 eV, dipole −0.95 eV and work of separation 0.80 J/m², with a bare ionisation energy of 7.54 eV for LaAlO₃ and O–Ga nearest across (its joined cell's furthest atom, of Ga, moved 0.80 Å)", "another pair of endings ties with the first, in this ranking or in the potential's alone, so its values could have come first"], "bonding": "shortest distance across 1.93 Å (O–Ga, the film's atom first); contacts within 1.17 times their covalent radii and 0.7 Å of both atoms' shortest: O–Ga 3.5 per nm² at 1.93–1.95 Å, Al–Sb 1.2 per nm² at 2.96 Å, La–Sb 4.7 per nm² at 3.15–3.62 Å", "structure": {"cell_A": [[4.445, 6.388, 0.0], [-8.889, 6.388, 0.0], [0.0, 0.0, 53.76]], "symbols": "In Sb Ga Sb In Sb Ga Sb In Sb Ga Sb In Sb Ga Sb In Sb Ga Sb In Sb Ga Sb In Sb Ga Sb In Sb Ga Sb In Sb Ga Sb In Sb Ga Sb In Sb Ga Sb In Sb Ga Sb In Sb Ga Sb In Sb Ga Sb In Sb Ga Sb O O La La Al Al O O O O O O La La Al Al O O O O O O La La Al Al O O O O O O La La Al Al O O O O O O La La Al Al O O O O O O La La Al Al O O O O O O La La Al Al O O O O O O La La Al Al O O O O O O La La Al Al O O O O O O La La Al Al O O O O O O La La Al Al O O O O O O La La Al Al O O O O O O La La Al Al O O O O O O La La Al Al O O O O", "substrate_atoms": 60, "positions_from_the_learned_potential_A": [[-4.45, 5.94, 7.74], [-2.23, 10.85, 6.99], [-2.22, 9.63, 9.38], [-4.44, 8.14, 9.44], [-4.44, 6.39, 11.65], [-2.22, 11.07, 11.65], [-2.22, 9.58, 13.88], [-4.44, 8.1, 13.88], [-4.44, 6.39, 16.1], [-2.22, 11.07, 16.1], [-2.22, 9.58, 18.32], [-4.44, 8.1, 18.32], [-4.44, 6.39, 20.54], [-2.22, 11.07, 20.54], [-2.2, 9.59, 22.75], [-4.4, 8.09, 22.81], [-4.26, 6.5, 25.15], [-6.57, 4.88, 24.79], [-2.23, 10.02, 27.07], [-4.31, 8.29, 27.37], [-4.45, 12.33, 7.74], [2.22, 4.46, 6.99], [2.23, 3.25, 9.38], [0.0, 1.75, 9.44], [0.0, 0.0, 11.65], [2.22, 4.68, 11.65], [2.22, 3.19, 13.88], [0.0, 1.71, 13.88], [0.0, 0.0, 16.1], [2.22, 4.68, 16.1], [2.22, 3.19, 18.32], [0.0, 1.71, 18.32], [0.0, 0.0, 20.54], [2.22, 4.68, 20.54], [-6.67, 9.55, 22.77], [-0.05, 1.73, 22.74], [-4.48, 12.68, 24.86], [2.12, 4.67, 24.95], [-6.73, 9.39, 27.04], [0.11, 1.18, 27.31], [-0.01, 5.94, 7.74], [-2.23, 4.46, 6.99], [-2.22, 3.25, 9.38], [0.0, 8.14, 9.44], [-0.0, 6.39, 11.65], [-2.22, 4.68, 11.65], [-2.22, 3.19, 13.88], [-0.0, 8.1, 13.88], [-0.0, 6.39, 16.1], [-2.22, 4.68, 16.1], [-2.22, 3.19, 18.32], [-0.0, 8.1, 18.32], [-0.0, 6.39, 20.54], [-2.22, 4.68, 20.54], [-2.24, 3.27, 22.85], [0.01, 8.13, 22.68], [-0.17, 6.3, 24.77], [-2.24, 4.52, 25.22], [-2.26, 2.36, 27.06], [-0.31, 8.12, 26.81], [-4.74, 8.65, 46.76], [-8.66, 6.68, 46.77], [-6.7, 7.61, 45.86], [-4.53, 10.84, 45.86], [-0.98, 1.13, 45.69], [0.89, 4.58, 45.69], [-4.56, 6.08, 45.77], [2.24, 5.98, 45.75], [2.25, 3.51, 44.76], [-6.86, 5.26, 44.77], [-0.15, 0.6, 44.19], [-4.32, 8.38, 44.18], [2.18, 6.04, 43.14], [-0.06, 2.86, 43.15], [-5.6, 9.24, 43.16], [-7.83, 6.04, 43.15], [-4.58, 10.9, 43.18], [-6.63, 7.57, 43.16], [-6.65, 5.08, 41.99], [2.01, 3.67, 41.99], [-4.58, 8.63, 41.66], [0.14, 0.42, 41.66], [-6.71, 7.65, 40.51], [-4.49, 10.84, 40.52], [-1.16, 1.26, 40.51], [1.06, 4.45, 40.51], [-4.63, 6.15, 40.52], [2.31, 5.95, 40.5], [2.18, 3.5, 39.28], [-6.85, 5.21, 39.28], [-0.04, 0.63, 39.1], [-4.35, 8.49, 39.1], [2.18, 6.06, 37.87], [-0.04, 2.86, 37.88], [-5.6, 9.25, 37.87], [-7.82, 6.06, 37.87], [-4.62, 10.95, 37.88], [-6.57, 7.55, 37.86], [-6.7, 5.1, 36.64], [2.05, 3.62, 36.64], [-4.48, 8.62, 36.46], [0.1, 0.51, 36.46], [-6.7, 7.67, 35.23], [-4.48, 10.85, 35.24], [-1.15, 1.27, 35.23], [1.07, 4.47, 35.23], [-4.62, 6.17, 35.24], [2.32, 5.96, 35.22], [2.24, 3.49, 34.04], [-6.85, 5.27, 33.99], [-0.08, 0.64, 33.75], [-4.33, 8.45, 33.75], [2.2, 6.1, 32.61], [-0.04, 2.9, 32.63], [-5.58, 9.29, 32.57], [-7.83, 6.06, 32.56], [-4.59, 10.95, 32.57], [-6.6, 7.59, 32.52], [-6.76, 5.13, 31.34], [2.08, 3.7, 31.46], [-4.58, 8.67, 30.98], [0.14, 0.46, 30.95], [-6.59, 7.68, 29.96], [-4.5, 10.95, 29.82], [-5.68, 4.46, 30.06], [-3.24, 7.55, 30.0], [-4.62, 6.09, 30.08], [2.25, 6.07, 30.0], [2.23, 3.68, 28.83], [-6.66, 4.82, 28.58], [-0.29, 5.45, 46.76], [-4.22, 3.48, 46.77], [-2.25, 4.42, 45.86], [-0.08, 7.65, 45.86], [-5.43, 4.32, 45.69], [-3.55, 7.77, 45.69], [-0.12, 2.88, 45.77], [-2.21, 9.17, 45.75], [-2.19, 6.71, 44.76], [-2.42, 2.07, 44.77], [-4.6, 3.8, 44.19], [0.12, 5.18, 44.18], [-2.26, 9.23, 43.14], [-4.5, 6.05, 43.15], [-1.16, 6.05, 43.16], [-3.38, 2.85, 43.15], [-0.13, 7.7, 43.18], [-2.18, 4.38, 43.16], [-2.2, 1.89, 41.99], [-2.44, 6.86, 41.99], [-0.13, 5.44, 41.66], [-4.3, 3.62, 41.66], [-2.27, 4.46, 40.51], [-0.05, 7.65, 40.52], [-5.6, 4.46, 40.51], [-3.38, 7.65, 40.51], [-0.18, 2.96, 40.52], [-2.13, 9.14, 40.5], [-2.26, 6.69, 39.28], [-2.4, 2.02, 39.28], [-4.49, 3.82, 39.1], [0.09, 5.3, 39.1], [-2.26, 9.26, 37.87], [-4.49, 6.05, 37.88], [-1.15, 6.06, 37.87], [-3.38, 2.86, 37.87], [-0.18, 7.76, 37.88], [-2.13, 4.36, 37.86], [-2.26, 1.91, 36.64], [-2.4, 6.82, 36.64], [-0.04, 5.42, 36.46], [-4.35, 3.71, 36.46], [-2.26, 4.47, 35.23], [-0.04, 7.66, 35.24], [-5.59, 4.47, 35.23], [-3.37, 7.66, 35.23], [-0.17, 2.97, 35.24], [-2.12, 9.16, 35.22], [-2.2, 6.69, 34.08], [-2.42, 2.07, 34.05], [-4.53, 3.83, 33.77], [0.13, 5.26, 33.77], [-2.26, 9.24, 32.6], [-4.5, 6.06, 32.63], [-1.16, 6.08, 32.63], [-3.36, 2.87, 32.6], [-0.14, 7.74, 32.61], [-2.15, 4.4, 32.6], [-2.16, 1.92, 31.51], [-2.49, 6.88, 31.57], [-0.09, 5.45, 31.06], [-4.32, 3.65, 31.05], [-2.23, 4.56, 29.99], [-0.05, 7.67, 29.95], [-1.21, 1.43, 30.02], [1.17, 4.43, 30.1], [-0.1, 3.03, 30.1], [-2.09, 9.1, 30.14], [-2.02, 6.57, 29.06], [-2.44, 2.38, 28.97]], "relaxed_positions_A": [[-4.45, 5.94, 7.74], [-2.23, 10.85, 6.99], [-2.22, 9.63, 9.38], [-4.44, 8.14, 9.44], [-4.44, 6.39, 11.65], [-2.22, 11.07, 11.65], [-2.22, 9.58, 13.88], [-4.44, 8.1, 13.88], [-4.44, 6.39, 16.1], [-2.22, 11.07, 16.1], [-2.22, 9.58, 18.32], [-4.44, 8.1, 18.32], [-4.44, 6.39, 20.54], [-2.22, 11.07, 20.54], [-2.18, 9.58, 22.74], [-4.4, 8.1, 22.82], [-4.25, 6.49, 25.13], [-6.56, 4.89, 24.78], [-2.24, 10.07, 27.08], [-4.29, 8.28, 27.35], [-4.45, 12.33, 7.74], [2.22, 4.46, 6.99], [2.23, 3.25, 9.38], [0.0, 1.75, 9.44], [0.0, 0.0, 11.65], [2.22, 4.68, 11.65], [2.22, 3.19, 13.88], [0.0, 1.71, 13.88], [0.0, 0.0, 16.1], [2.22, 4.68, 16.1], [2.22, 3.19, 18.32], [0.0, 1.71, 18.32], [0.0, 0.0, 20.54], [2.22, 4.68, 20.54], [-6.67, 9.56, 22.77], [-0.05, 1.75, 22.74], [-4.47, 12.7, 24.83], [2.13, 4.7, 24.97], [-6.7, 9.41, 27.04], [0.12, 1.25, 27.26], [-0.01, 5.94, 7.74], [-2.23, 4.46, 6.99], [-2.22, 3.25, 9.38], [0.0, 8.14, 9.44], [0.0, 6.39, 11.65], [-2.22, 4.68, 11.65], [-2.22, 3.19, 13.88], [0.0, 8.1, 13.88], [0.0, 6.39, 16.1], [-2.22, 4.68, 16.1], [-2.22, 3.19, 18.32], [0.0, 8.1, 18.32], [0.0, 6.39, 20.54], [-2.22, 4.68, 20.54], [-2.25, 3.27, 22.82], [0.02, 8.12, 22.68], [-0.16, 6.33, 24.78], [-2.22, 4.54, 25.19], [-2.26, 2.4, 27.04], [-0.32, 8.15, 26.86], [-4.74, 8.62, 46.78], [-8.67, 6.65, 46.79], [-6.7, 7.59, 45.88], [-4.53, 10.82, 45.88], [-0.99, 1.1, 45.72], [0.89, 4.55, 45.71], [-4.57, 6.06, 45.8], [2.23, 5.95, 45.78], [2.24, 3.49, 44.79], [-6.87, 5.24, 44.8], [-0.16, 0.58, 44.21], [-4.33, 8.36, 44.21], [2.18, 6.02, 43.16], [-0.07, 2.84, 43.17], [-5.61, 9.22, 43.18], [-7.83, 6.02, 43.18], [-4.58, 10.87, 43.2], [-6.63, 7.55, 43.19], [-6.65, 5.06, 42.01], [2.0, 3.65, 42.01], [-4.58, 8.61, 41.68], [0.13, 0.4, 41.68], [-6.72, 7.63, 40.53], [-4.5, 10.82, 40.54], [-1.16, 1.24, 40.54], [1.06, 4.43, 40.54], [-4.63, 6.13, 40.54], [2.31, 5.93, 40.53], [2.18, 3.48, 39.31], [-6.85, 5.19, 39.3], [-0.05, 0.6, 39.13], [-4.36, 8.47, 39.13], [2.18, 6.04, 37.89], [-0.05, 2.84, 37.9], [-5.6, 9.23, 37.9], [-7.83, 6.03, 37.9], [-4.63, 10.93, 37.9], [-6.58, 7.53, 37.89], [-6.71, 5.08, 36.67], [2.04, 3.6, 36.66], [-4.49, 8.6, 36.49], [0.09, 0.49, 36.49], [-6.71, 7.64, 35.25], [-4.49, 10.83, 35.26], [-1.15, 1.25, 35.26], [1.07, 4.44, 35.26], [-4.62, 6.14, 35.26], [2.31, 5.94, 35.25], [2.24, 3.45, 34.07], [-6.86, 5.26, 34.04], [-0.09, 0.63, 33.77], [-4.33, 8.43, 33.78], [2.2, 6.07, 32.61], [-0.04, 2.88, 32.64], [-5.59, 9.26, 32.6], [-7.83, 6.04, 32.58], [-4.6, 10.93, 32.61], [-6.61, 7.57, 32.54], [-6.75, 5.11, 31.38], [2.07, 3.71, 31.5], [-4.59, 8.64, 31.01], [0.13, 0.43, 30.99], [-6.6, 7.63, 29.93], [-4.49, 10.89, 29.85], [-5.7, 4.44, 30.09], [-3.25, 7.53, 30.01], [-4.63, 6.07, 30.11], [2.23, 6.05, 30.02], [2.26, 3.65, 28.86], [-6.7, 4.85, 28.63], [-0.3, 5.43, 46.78], [-4.22, 3.46, 46.79], [-2.26, 4.4, 45.88], [-0.09, 7.62, 45.88], [-5.43, 4.3, 45.72], [-3.56, 7.75, 45.71], [-0.12, 2.86, 45.8], [-2.21, 9.15, 45.78], [-2.2, 6.68, 44.79], [-2.42, 2.05, 44.8], [-4.6, 3.78, 44.21], [0.12, 5.16, 44.21], [-2.27, 9.21, 43.16], [-4.51, 6.03, 43.17], [-1.16, 6.02, 43.18], [-3.39, 2.83, 43.18], [-0.14, 7.68, 43.2], [-2.19, 4.35, 43.19], [-2.21, 1.87, 42.01], [-2.44, 6.84, 42.01], [-0.14, 5.41, 41.68], [-4.31, 3.59, 41.68], [-2.27, 4.44, 40.53], [-0.05, 7.62, 40.54], [-5.61, 4.43, 40.54], [-3.39, 7.62, 40.54], [-0.19, 2.94, 40.54], [-2.14, 9.12, 40.53], [-2.27, 6.67, 39.31], [-2.41, 1.99, 39.3], [-4.49, 3.8, 39.13], [0.09, 5.28, 39.13], [-2.27, 9.23, 37.89], [-4.49, 6.03, 37.9], [-1.16, 6.04, 37.9], [-3.38, 2.84, 37.9], [-0.18, 7.73, 37.9], [-2.13, 4.33, 37.89], [-2.27, 1.88, 36.67], [-2.4, 6.79, 36.66], [-0.04, 5.4, 36.49], [-4.35, 3.68, 36.49], [-2.26, 4.45, 35.25], [-0.05, 7.63, 35.26], [-5.6, 4.44, 35.26], [-3.38, 7.64, 35.26], [-0.18, 2.95, 35.26], [-2.13, 9.13, 35.25], [-2.2, 6.66, 34.11], [-2.43, 2.05, 34.09], [-4.53, 3.81, 33.79], [0.13, 5.24, 33.79], [-2.27, 9.22, 32.61], [-4.51, 6.04, 32.64], [-1.17, 6.06, 32.65], [-3.37, 2.84, 32.62], [-0.15, 7.72, 32.65], [-2.15, 4.37, 32.62], [-2.16, 1.9, 31.53], [-2.5, 6.87, 31.6], [-0.1, 5.43, 31.09], [-4.33, 3.62, 31.07], [-2.23, 4.52, 30.02], [-0.05, 7.64, 29.96], [-1.22, 1.4, 30.03], [1.18, 4.4, 30.12], [-0.09, 3.0, 30.13], [-2.11, 9.09, 30.15], [-2.03, 6.54, 29.09], [-2.42, 2.36, 28.98]], "largest_force_eV_per_A": 0.018}, "notes_on_the_results": {"warnings": ["r²SCAN inverts InGaSb₂'s bands, at least with spin–orbit coupling, so its shifts are those of its p and s levels at Γ, which were told apart once beforehand. Its edges are less sure for that.", "LaAlO₃'s bare levels, and so the dipole, are those of its partly filled plane, and may be far from a real surface's. So may the line-up, where the crystals hardly bond."]}, "run_times": ["structure search with the learned potential PET-MAD and D3 (200 atoms): 912 s on 16 vCPUs (AMD EPYC).", "r²SCAN+rVV10 potentials and edges of a bulk crystal in our DFT code, 2 runs (4 to 10 atoms): 4 to 9 s each on 16 vCPUs (AMD EPYC, Intel Xeon).", "HSE06 band edges of a bulk crystal in our DFT code, 2 runs (4 to 10 atoms): 6 s each on 16 vCPUs (AMD EPYC).", "r²SCAN+rVV10 relaxation of a slab in our DFT code, 7 runs (60 to 200 atoms): 46 to 656 s each on 16 vCPUs (AMD EPYC, Intel Xeon).", "r²SCAN+rVV10 single point of a slab in our DFT code, 7 runs (60 to 200 atoms): 37 to 397 s each on 16 vCPUs (AMD EPYC, Intel Xeon)."]}